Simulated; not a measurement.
{"formula": "Tl3CmBr6", "space_group": "P2_1/c", "property": "magnetic ground state among collinear orders", "method": {"name": "r²SCAN+rVV10", "program": "dft", "known_error": "On compounds of Ce, Yb and the actinides in our tests, it told rightly whether a magnet has a net moment or is an antiferromagnet in 29 of 41, and gave moments to 30 of 43 that have no magnetic order."}, "notes": ["The moments are spins alone, and a site's is that within a sphere whose radius is about 0.4 of its atom's shortest bond.", "The values with spin–orbit coupling rest on a further run, with no atom moved and the spins started along c. All the others leave it out.", "Nearly all the compounds of Cm from which the hull is built are copies of like elements' compounds, so a missing competing phase is likelier than usual.", "Without spin–orbit coupling, the gap in r²SCAN+rVV10 of a halide of Tl or Pb is typically about 10% too narrow.", "With spin–orbit coupling a gap in r²SCAN+rVV10 is usually too narrow, so it needn't be nearer the real one than the gap without."], "caution": "Some of these results are doubtful; see the notes after them.", "values": {"magnetic_order": "ferromagnetic", "kind_of_order_is_decided_in_this_method": false, "net_moment_μB_per_formula_unit": 7.0, "magnetisation_T": 0.23, "site_moments_μB": {"Cm": 6.74}, "with_spin_orbit": {"sizes_of_spin_moments_μB": {"Cm": 6.57}, "net_spin_moment_μB_per_formula_unit": 6.84}, "without_it_on_the_same_k_points": {"sizes_of_spin_moments_μB": {"Cm": 6.74}, "net_spin_moment_μB_per_formula_unit": 7.0}, "list_of_orders": [{"order": "spins opposed in all of the Cm–Cm pairs at 7.45 Å and all at 7.66 Å", "energy_meV_per_magnetic_atom": -0.1}, {"order": "spins opposed in all of the Cm–Cm pairs at 7.45 Å and none at 7.66 Å", "energy_meV_per_magnetic_atom": -0.1}, {"order": "spins opposed in none of the Cm–Cm pairs at 7.45 Å and half at 7.66 Å", "energy_meV_per_magnetic_atom": -0.1}, {"order": "spins opposed in all of the Cm–Cm pairs at 7.45 Å and half at 7.66 Å", "energy_meV_per_magnetic_atom": 0.0}, {"order": "parallel spins", "energy_meV_per_magnetic_atom": 0}]}, "structure": {"cell": {"a": 7.452, "b": 8.62, "c": 12.658, "beta": 120.33}, "sites": [["Tl", "2a", 0, 0, 0], ["Tl", "4e", 0.1932, 0.1004, 0.7422], ["Cm", "2d", 0.5, 0, 0.5], ["Br", "4e", 0.1286, 0.1596, 0.4491], ["Br", "4e", 0.2797, 0.713, 0.4228], ["Br", "4e", 0.4194, 0.0635, 0.2588]], "relaxed_in": "r²SCAN+rVV10", "starting_structure": "a guess, made by putting other elements into another crystal's structure, with its cell estimated from like compounds, by learned potentials and a fit to DFT's volumes"}, "ground_state": {"method": "r²SCAN+rVV10", "program": "dft", "energy_above_hull_meV_per_atom": 43}, "notes_on_the_results": {"notes": ["By their coarse meshes of k-points, the list's energies can be several meV off.", "The magnetic order is undecided, since the lowest states are too close to rank with confidence. One of them has opposed spins and no net moment, and the values are for another. The spins lie 7.5 Å or more apart and hardly couple, so they would be paramagnetic at all but the lowest temperatures.", "This is the lowest state found from six collinear starts. The list's distances and energies, per Cm, are from rougher runs with fewer k-points, on the structure relaxed from parallel spins. The differences below zero are too small for those runs to tell, and the lowest had no final run. In the rougher runs, an opposed order at −0.1 meV per Cm has a gap in r²SCAN+rVV10 that is 0.12 eV wider than parallel spins'. The list leaves out further states, from 0.0 up."]}}